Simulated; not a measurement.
{"formula": "Y5Ni3", "space_group": "P6_3/mcm", "property": "magnetic ground state among collinear orders", "method": {"name": "r²SCAN", "program": "dft", "known_error": "On metals of V to Ni other than oxides and halides in our tests, it told rightly whether a magnet has a net moment or is an antiferromagnet in 82 of 96, made strong magnets' net moments 14% too large on average, and gave moments to 13 of 22 that have no magnetic order. Its competing phases and elements may have used any of our builds. Put on one zero, their energies agreed within 0.13 meV per atom in nine of ten, but about one magnetic run in fifty ended in another state."}, "structure": {"cell": {"a": 8.194, "c": 6.214}, "sites": [["Y", "4d", "1/3", "2/3", 0], ["Y", "6g", 0.2486, 0, 0.25], ["Ni", "6g", 0.6016, 0, 0.25]], "relaxed_in": "r²SCAN", "starting_structure": "a guess, made by putting other elements into another crystal's structure, and relaxing or resizing it with learned potentials"}, "values": {"magnetic_order": "none", "kind_of_order_is_decided_in_this_method": true, "net_moment_μB_per_formula_unit": 0.0}, "ground_state": {"method": "r²SCAN", "program": "dft", "energy_above_hull_meV_per_atom": 87}, "notes_on_the_results": {"notes": ["No lower state came from starting with parallel or opposed spins."]}}